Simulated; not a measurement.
{"material": "Pmc2₁ AlInN₂(100) [wurtzite (11-20)] on P6₃/mmc MgMoN₂(10-10)", "family": "junctions of semiconductors and insulators", "design": {"substrate": "MgMoN2", "film": "AlInN2", "fit": 1}, "method": "One abrupt interface between two stoichiometric slabs in vacuum, at 0 K, with the film strained to the substrate. Indices are on the axes of each space group's standard setting. Each crystal was relaxed beforehand in r²SCAN+rVV10 in VASP. The learned potential PET-MAD ranked its faces and endings, and with D3 chose the arrangement, and but for magnetic metals and some other magnets set the film's thinning and inner displacements and each slab's far face, which DFT holds as they are. r²SCAN+rVV10 in our DFT code (PAW, 480 eV, dipole correction) relaxed up to 6 Å on each side of the interface, and the same atoms of each slab alone, for up to three pairs of endings. The values are those of the pair with the highest work of separation less the cost of its two cuts, which is the potential's less what the bare slabs gain in DFT. Band edges are those of the unstrained bulk crystals in HSE06, plus any spin–orbit shift from r²SCAN in VASP, lined up by the atoms' potentials in each slab's middle, and followed to the interface along any field there.", "check_against_measurements": {"summary": "The valence offsets were compared with published measurements on 103 pairs, whatever face was measured, and the conduction offsets on 40, many of them derived from measured gaps. They were 0.91 and 0.93 eV off (root mean square). Half of the valence offsets were within 0.38 eV, but 19 missed by over 1 eV, and the worst by 3.9 eV. Sorted afterwards, those with a face that is said to be made neutral by a partly filled plane, or with a warning of a field, did no better than predicting no change, and those with a gap of over 6 eV were about 1.2 eV off. The work and the dipole are unchecked. About a fifth of the library was added after this comparison: most of its magnets, ordered alloys and semimetals, every crystal of over 24 atoms, and those with Pr, Nd or a noble gas.", "properties": {"valence offset": {"bar": "missed, with a mean error in a change of 0.92 eV, against a bar of 0.35 and 1.76 for predicting no change", "least_change_taken_as_resolved": "0.95 eV"}, "conduction offset": {"bar": "missed, with a mean error in a change of 0.70 eV, against a bar of 0.35 and 1.42 for predicting no change", "least_change_taken_as_resolved": "0.95 eV"}}}, "warnings": ["Under this face, AlInN₂'s ordered cell has planes with unlike shares of In and Al, where a random alloy's are alike. So its bare levels and the values belong to this ordering and ending, and needn't be the alloy's.", "AlInN₂ is a small ordered cell, which stands for a crystal whose mixed atoms are usually disordered. Its gap and band edges may differ from a random one's by a few tenths of an eV.", "Nothing tests how far the two crystals would react in time, or whether this interface could be grown. Other faces, endings or oxygen contents can give very different values."], "caution": "Some of these results are doubtful; see the notes after them.", "substrate": {"formula": "MgMoN2", "space_group": "P6_3/mmc", "lattice_lengths_A": [2.906, 2.906, 10.504], "face": "(10-10)", "cells_in_the_ending": 1, "outer_planes_before_relaxing": "Mo, N₂ at 0.8 Å, Mg₂ at 1.7 Å, MoN₂ at 2.5 Å", "on_the_relaxed_bare_face": "each element's outermost atom lies at a depth of 0.0 Å for Mo, 0.7 Å for N and 1.5 Å for Mg", "hse06_gap_eV": 1.28, "r2scan_rvv10_gap_without_spin_orbit_coupling_eV": 0.87, "spin_orbit_coupling_included": true, "bare_ionisation_energy_eV": 3.52, "bare_electron_affinity_eV": 2.24}, "film": {"formula": "AlInN2", "space_group": "Pmc2_1", "lattice_lengths_A": [3.288, 5.762, 5.368], "face": "(100)", "cells_in_the_ending": 1, "outer_planes_before_relaxing": "In₂N₂, Al₂N₂ at 1.6 Å", "on_the_relaxed_bare_face": "each element's outermost atom lies at a depth of 0.0 Å for N, 0.0 Å for In and 1.6 Å for Al", "note": "The lattice lengths are the unstrained crystal's, and the bare levels the strained film's.", "hse06_gap_eV": 2.51, "r2scan_rvv10_gap_without_spin_orbit_coupling_eV": 1.75, "spin_orbit_coupling_included": true, "bare_ionisation_energy_eV": 5.62, "bare_electron_affinity_eV": 3.11}, "fit": "2 cells of AlInN₂(100) on 2 of MgMoN₂(10-10), with [010] along [1-210], in 61.1 Å² and 240 atoms; the film is strained by +0.9% and −2.2% in the plane and +0.5% along its normal", "values": {"valence_offset_eV": -1.74, "conduction_offset_eV": -0.5, "work_of_separation_J_per_m2": 1.62, "shortest_distance_across_A": 1.89, "interface_dipole_eV": 0.37, "alignment": "staggered (type II), with the lower conduction edge in AlInN₂ and the higher valence edge in MgMoN₂"}, "standard_errors": {}, "definitions": {"valence_offset_eV": "The film's valence edge less the substrate's.", "conduction_offset_eV": "The film's conduction edge less the substrate's.", "work_of_separation_J_per_m2": "The energy to part the interface into two relaxed slabs, with the film still strained.", "shortest_distance_across_A": "The shortest distance between an atom of the substrate and one of the film.", "interface_dipole_eV": "How far joining raises the film's levels against the substrate's, from where a common vacuum level puts them."}, "search": ["the learned potential PET-MAD, with D3's dispersion, relaxed 32 placings of 2 pairs of endings, and has a work of separation of 1.65 J/m² for this one", "MgMoN₂ ends, before relaxing and in one cell of its face, in Mo, N₂ at 0.8 Å, Mg₂ at 1.7 Å, MoN₂ at 2.5 Å", "AlInN₂ ends, before relaxing and in one cell of its face, in In₂N₂, Al₂N₂ at 1.6 Å", "AlInN₂'s indices are on its ordered cell's axes, and its (100) is the (11-20) face of its parent wurtzite"], "other_endings": ["in the same DFT with AlInN₂ ending in Al₂N₂, In₂N₂ at 1.6 Å, which ranks 0.41 J/m² behind: valence offset −2.76 eV, conduction offset −1.52 eV, dipole +0.55 eV and work of separation 1.22 J/m², with a bare ionisation energy of 6.83 eV for AlInN₂ and N–Mo nearest across (its joined cell's furthest atom, of Al, moved 0.35 Å; less sure, for a field in a slab, charge in r²SCAN's own bands and states deep in a bare slab's gap)"], "bonding": "shortest distance across 1.89 Å (N–Mo, the film's atom first); contacts within 1.17 times their covalent radii and 0.7 Å of both atoms' shortest: N–Mo 3.3 per nm² at 1.89–1.90 Å, In–Mg 1.6 per nm² at 2.99 Å", "structure": {"cell_A": [[5.813, 0.0, 0.0], [0.0, 10.504, 0.0], [0.0, 0.0, 57.6]], "symbols": "Mo N N Mg Mg Mo N N Mo N N Mg Mg Mo N N Mo N N Mg Mg Mo N N Mo N N Mg Mg Mo N N Mo N N Mg Mg Mo N N Mo N N Mg Mg Mo N N Mo N N Mg Mg Mo N N Mo N N Mg Mg Mo N N Mo N N Mg Mg N N Mo Mo N N Mg Mg Mo N N Mo N N Mg Mg Mo N N Mo N N Mg Mg Mo N N Mo N N Mg Mg Mo N N Mo N N Mg Mg Mo N N Mo N N Mg Mg Mo N N Mo N N Mg Mg Mo N N Mo N N Mg Mg Mo N N Mo N N Mg Mg N N Mo Al Al N N In In N N Al Al N N In In N N Al Al N N In In N N Al Al N N In In N N Al Al N N In In N N Al Al N N In In N N Al Al N N In In N N Al Al N N In In N N Al Al N N In In N N Al Al N N In In N N Al Al N N In In N N Al Al N N In In N N", "substrate_atoms": 144, "positions_from_the_learned_potential_A": [[5.81, 7.88, 7.29], [1.45, 6.57, 7.91], [1.45, 9.18, 7.92], [5.81, 0.06, 8.74], [5.81, 5.2, 8.74], [1.45, 7.88, 9.64], [1.45, 3.92, 9.58], [1.45, 1.33, 9.59], [0.0, 2.63, 10.36], [5.81, 6.6, 10.45], [5.81, 9.16, 10.45], [1.45, 0.02, 11.25], [1.45, 5.23, 11.25], [0.0, 7.88, 12.11], [0.0, 3.89, 12.1], [0.0, 1.36, 12.1], [1.45, 2.63, 12.93], [1.45, 6.59, 12.93], [1.45, 9.17, 12.93], [0.0, 0.0, 13.77], [0.0, 5.25, 13.77], [1.45, 7.88, 14.61], [1.45, 3.92, 14.61], [1.45, 1.33, 14.61], [0.0, 2.63, 15.45], [0.0, 6.59, 15.45], [0.0, 9.17, 15.45], [1.45, 0.0, 16.29], [1.45, 5.25, 16.29], [0.0, 7.88, 17.12], [0.0, 3.92, 17.12], [0.0, 1.33, 17.12], [1.45, 2.63, 17.96], [1.45, 6.59, 17.96], [1.45, 9.17, 17.96], [0.0, 0.0, 18.8], [0.0, 5.25, 18.8], [1.45, 7.88, 19.64], [1.45, 3.92, 19.64], [1.45, 1.33, 19.64], [0.0, 2.63, 20.48], [0.0, 6.59, 20.48], [0.0, 9.17, 20.48], [1.45, 0.0, 21.32], [1.45, 5.25, 21.32], [2.91, 7.88, 22.16], [2.91, 3.92, 22.16], [2.91, 1.33, 22.16], [1.45, 2.63, 23.0], [1.45, 6.59, 23.0], [1.45, 9.17, 23.0], [0.0, 0.0, 23.84], [0.0, 5.25, 23.84], [1.45, 7.88, 24.68], [1.45, 3.92, 24.65], [1.45, 1.34, 24.65], [5.81, 2.63, 25.49], [5.81, 6.61, 25.5], [5.81, 9.15, 25.5], [1.46, 10.49, 26.36], [1.45, 5.27, 26.35], [2.91, 7.87, 27.25], [2.9, 3.91, 27.14], [2.9, 1.34, 27.14], [1.45, 2.62, 27.94], [1.45, 6.58, 28.01], [1.44, 9.17, 28.0], [0.01, 10.46, 28.85], [0.0, 5.3, 28.84], [1.5, 3.9, 29.64], [1.41, 1.36, 29.64], [0.0, 2.85, 30.46], [2.9, 7.88, 7.29], [4.36, 6.57, 7.91], [4.36, 9.18, 7.92], [2.91, 0.06, 8.74], [2.91, 5.2, 8.74], [4.36, 7.88, 9.64], [4.36, 3.92, 9.58], [4.36, 1.33, 9.59], [2.91, 2.63, 10.36], [2.91, 6.6, 10.45], [2.91, 9.16, 10.45], [4.36, 0.02, 11.25], [4.36, 5.23, 11.25], [2.91, 7.88, 12.11], [2.91, 3.89, 12.1], [2.91, 1.36, 12.1], [4.36, 2.63, 12.93], [4.36, 6.59, 12.93], [4.36, 9.17, 12.93], [2.91, 0.0, 13.77], [2.91, 5.25, 13.77], [4.36, 7.88, 14.61], [4.36, 3.92, 14.61], [4.36, 1.33, 14.61], [2.91, 2.63, 15.45], [2.91, 6.59, 15.45], [2.91, 9.17, 15.45], [4.36, 0.0, 16.29], [4.36, 5.25, 16.29], [2.91, 7.88, 17.12], [2.91, 3.92, 17.12], [2.91, 1.33, 17.12], [4.36, 2.63, 17.96], [4.36, 6.59, 17.96], [4.36, 9.17, 17.96], [2.91, 0.0, 18.8], [2.91, 5.25, 18.8], [4.36, 7.88, 19.64], [4.36, 3.92, 19.64], [4.36, 1.33, 19.64], [2.91, 2.63, 20.48], [2.91, 6.59, 20.48], [2.91, 9.17, 20.48], [4.36, 0.0, 21.32], [4.36, 5.25, 21.32], [5.81, 7.88, 22.16], [5.81, 3.92, 22.16], [5.81, 1.33, 22.16], [4.36, 2.63, 23.0], [4.36, 6.59, 23.0], [4.36, 9.17, 23.0], [2.91, 0.0, 23.84], [2.91, 5.25, 23.84], [4.36, 7.88, 24.68], [4.36, 3.92, 24.65], [4.36, 1.34, 24.65], [2.9, 2.63, 25.49], [2.91, 6.61, 25.5], [2.91, 9.14, 25.5], [4.35, 10.49, 26.36], [4.36, 5.27, 26.35], [0.0, 7.89, 27.25], [5.81, 3.91, 27.14], [5.81, 1.35, 27.13], [4.36, 2.63, 27.94], [4.36, 6.58, 28.02], [4.37, 9.17, 28.0], [2.9, 10.34, 29.0], [2.9, 5.32, 28.89], [4.31, 3.91, 29.63], [4.41, 1.35, 29.6], [2.92, 2.42, 30.41], [2.27, 7.02, 49.99], [0.85, 4.4, 49.99], [2.37, 8.76, 50.31], [0.75, 6.14, 50.31], [3.49, 4.29, 48.7], [5.44, 6.91, 48.7], [3.36, 6.45, 48.58], [5.57, 9.07, 48.58], [2.47, 6.96, 46.94], [0.64, 4.35, 46.94], [2.36, 8.84, 46.99], [0.75, 6.22, 46.99], [3.45, 4.3, 45.32], [5.47, 6.96, 45.33], [3.36, 6.47, 45.33], [5.57, 9.13, 45.32], [2.48, 6.95, 43.67], [0.62, 4.35, 43.67], [2.33, 8.82, 43.67], [0.76, 6.22, 43.67], [3.45, 4.3, 42.02], [5.47, 6.96, 42.02], [3.36, 6.47, 42.02], [5.57, 9.13, 42.02], [2.48, 6.95, 40.37], [0.62, 4.35, 40.37], [2.33, 8.82, 40.37], [0.76, 6.22, 40.37], [3.45, 4.3, 38.72], [5.47, 6.96, 38.72], [3.36, 6.47, 38.72], [5.57, 9.13, 38.72], [2.48, 6.95, 37.07], [0.62, 4.35, 37.07], [2.33, 8.82, 37.07], [0.76, 6.22, 37.07], [3.46, 4.3, 35.45], [5.46, 6.91, 35.41], [3.36, 6.46, 35.45], [5.53, 9.06, 35.5], [2.51, 6.94, 33.83], [0.64, 4.31, 33.77], [2.29, 8.78, 33.74], [0.78, 6.18, 33.69], [3.44, 4.47, 32.13], [5.53, 7.08, 32.1], [3.47, 6.55, 32.22], [5.3, 9.15, 32.4], [2.27, 1.77, 49.99], [0.85, 9.65, 49.99], [2.37, 3.51, 50.31], [0.75, 0.89, 50.31], [3.49, 9.54, 48.7], [5.44, 1.66, 48.7], [3.36, 1.19, 48.58], [5.57, 3.82, 48.58], [2.47, 1.71, 46.94], [0.64, 9.6, 46.94], [2.36, 3.58, 46.99], [0.75, 0.96, 46.99], [3.45, 9.55, 45.32], [5.47, 1.71, 45.33], [3.36, 1.21, 45.33], [5.57, 3.87, 45.32], [2.48, 1.7, 43.67], [0.62, 9.61, 43.67], [2.33, 3.57, 43.67], [0.76, 0.97, 43.67], [3.45, 9.55, 42.02], [5.47, 1.71, 42.02], [3.36, 1.21, 42.02], [5.57, 3.87, 42.02], [2.48, 1.7, 40.37], [0.62, 9.61, 40.37], [2.33, 3.57, 40.37], [0.76, 0.97, 40.37], [3.45, 9.55, 38.72], [5.47, 1.71, 38.72], [3.36, 1.21, 38.72], [5.57, 3.87, 38.72], [2.48, 1.7, 37.07], [0.62, 9.61, 37.07], [2.33, 3.57, 37.07], [0.76, 0.97, 37.07], [3.43, 9.56, 35.36], [5.45, 1.7, 35.4], [3.34, 1.23, 35.39], [5.57, 3.87, 35.41], [2.42, 1.75, 33.78], [0.61, 9.53, 33.92], [2.35, 3.63, 33.79], [0.77, 0.89, 33.8], [3.03, 8.97, 31.68], [5.36, 0.74, 32.04], [3.2, 1.54, 32.06], [5.66, 3.71, 32.14]], "relaxed_positions_A": [[5.81, 7.88, 7.29], [1.45, 6.57, 7.91], [1.45, 9.18, 7.92], [5.81, 0.06, 8.74], [5.81, 5.2, 8.74], [1.45, 7.88, 9.64], [1.45, 3.92, 9.58], [1.45, 1.33, 9.59], [0.0, 2.63, 10.36], [5.81, 6.6, 10.45], [5.81, 9.16, 10.45], [1.45, 0.02, 11.25], [1.45, 5.23, 11.25], [0.0, 7.88, 12.11], [0.0, 3.89, 12.1], [0.0, 1.36, 12.1], [1.45, 2.63, 12.93], [1.45, 6.59, 12.93], [1.45, 9.17, 12.93], [0.0, 0.0, 13.77], [0.0, 5.25, 13.77], [1.45, 7.88, 14.61], [1.45, 3.92, 14.61], [1.45, 1.33, 14.61], [0.0, 2.63, 15.45], [0.0, 6.59, 15.45], [0.0, 9.17, 15.45], [1.45, 0.0, 16.29], [1.45, 5.25, 16.29], [0.0, 7.88, 17.12], [0.0, 3.92, 17.12], [0.0, 1.33, 17.12], [1.45, 2.63, 17.96], [1.45, 6.59, 17.96], [1.45, 9.17, 17.96], [0.0, 0.0, 18.8], [0.0, 5.25, 18.8], [1.45, 7.88, 19.64], [1.45, 3.92, 19.64], [1.45, 1.33, 19.64], [0.0, 2.63, 20.48], [0.0, 6.59, 20.48], [0.0, 9.17, 20.48], [1.45, 0.0, 21.32], [1.45, 5.25, 21.32], [2.91, 7.88, 22.16], [2.91, 3.92, 22.16], [2.91, 1.33, 22.16], [1.45, 2.63, 23.0], [1.45, 6.59, 23.0], [1.45, 9.17, 23.0], [0.0, 0.0, 23.84], [0.0, 5.25, 23.84], [1.45, 7.88, 24.69], [1.45, 3.91, 24.66], [1.45, 1.34, 24.66], [5.82, 2.63, 25.49], [5.81, 6.61, 25.52], [5.81, 9.15, 25.52], [1.46, 10.5, 26.37], [1.46, 5.27, 26.36], [2.91, 7.88, 27.26], [2.91, 3.91, 27.15], [2.91, 1.35, 27.16], [1.46, 2.63, 27.97], [1.46, 6.57, 28.02], [1.44, 9.18, 28.0], [0.01, 10.47, 28.88], [0.01, 5.29, 28.83], [1.49, 3.89, 29.68], [1.42, 1.39, 29.68], [0.0, 2.85, 30.49], [2.9, 7.88, 7.29], [4.36, 6.57, 7.91], [4.36, 9.18, 7.92], [2.91, 0.06, 8.74], [2.91, 5.2, 8.74], [4.36, 7.88, 9.64], [4.36, 3.92, 9.58], [4.36, 1.33, 9.59], [2.91, 2.63, 10.36], [2.91, 6.6, 10.45], [2.91, 9.16, 10.45], [4.36, 0.02, 11.25], [4.36, 5.23, 11.25], [2.91, 7.88, 12.11], [2.91, 3.89, 12.1], [2.91, 1.36, 12.1], [4.36, 2.63, 12.93], [4.36, 6.59, 12.93], [4.36, 9.17, 12.93], [2.91, 0.0, 13.77], [2.91, 5.25, 13.77], [4.36, 7.88, 14.61], [4.36, 3.92, 14.61], [4.36, 1.33, 14.61], [2.91, 2.63, 15.45], [2.91, 6.59, 15.45], [2.91, 9.17, 15.45], [4.36, 0.0, 16.29], [4.36, 5.25, 16.29], [2.91, 7.88, 17.12], [2.91, 3.92, 17.12], [2.91, 1.33, 17.12], [4.36, 2.63, 17.96], [4.36, 6.59, 17.96], [4.36, 9.17, 17.96], [2.91, 0.0, 18.8], [2.91, 5.25, 18.8], [4.36, 7.88, 19.64], [4.36, 3.92, 19.64], [4.36, 1.33, 19.64], [2.91, 2.63, 20.48], [2.91, 6.59, 20.48], [2.91, 9.17, 20.48], [4.36, 0.0, 21.32], [4.36, 5.25, 21.32], [5.81, 7.88, 22.16], [5.81, 3.92, 22.16], [5.81, 1.33, 22.16], [4.36, 2.63, 23.0], [4.36, 6.59, 23.0], [4.36, 9.17, 23.0], [2.91, 0.0, 23.84], [2.91, 5.25, 23.84], [4.36, 7.88, 24.69], [4.36, 3.91, 24.66], [4.36, 1.34, 24.66], [2.91, 2.63, 25.49], [2.91, 6.61, 25.52], [2.91, 9.15, 25.52], [4.35, 10.5, 26.38], [4.36, 5.27, 26.36], [0.0, 7.89, 27.26], [5.82, 3.91, 27.15], [5.82, 1.35, 27.15], [4.36, 2.63, 27.95], [4.36, 6.57, 28.02], [4.37, 9.18, 28.0], [2.9, 10.32, 29.04], [2.91, 5.32, 28.92], [4.34, 3.9, 29.65], [4.4, 1.38, 29.63], [2.93, 2.43, 30.46], [2.26, 7.02, 50.05], [0.84, 4.39, 50.06], [2.36, 8.76, 50.38], [0.74, 6.14, 50.38], [3.48, 4.28, 48.77], [5.43, 6.91, 48.77], [3.35, 6.44, 48.65], [5.56, 9.07, 48.65], [2.47, 6.96, 47.01], [0.63, 4.34, 47.01], [2.35, 8.83, 47.06], [0.74, 6.21, 47.06], [3.44, 4.3, 45.39], [5.46, 6.96, 45.39], [3.35, 6.46, 45.39], [5.56, 9.12, 45.39], [2.48, 6.95, 43.74], [0.62, 4.35, 43.74], [2.33, 8.82, 43.74], [0.75, 6.22, 43.74], [3.44, 4.3, 42.09], [5.46, 6.96, 42.09], [3.35, 6.46, 42.09], [5.56, 9.12, 42.09], [2.48, 6.95, 40.44], [0.62, 4.35, 40.44], [2.33, 8.82, 40.44], [0.75, 6.22, 40.44], [3.44, 4.3, 38.78], [5.46, 6.96, 38.79], [3.35, 6.46, 38.79], [5.56, 9.12, 38.78], [2.48, 6.95, 37.13], [0.62, 4.35, 37.13], [2.33, 8.82, 37.13], [0.75, 6.22, 37.13], [3.44, 4.3, 35.5], [5.46, 6.91, 35.47], [3.35, 6.46, 35.51], [5.52, 9.06, 35.58], [2.49, 6.94, 33.88], [0.61, 4.29, 33.82], [2.27, 8.77, 33.8], [0.76, 6.17, 33.74], [3.44, 4.44, 32.2], [5.45, 7.13, 32.24], [3.44, 6.53, 32.29], [5.27, 9.18, 32.5], [2.26, 1.77, 50.05], [0.84, 9.65, 50.06], [2.36, 3.51, 50.38], [0.74, 0.88, 50.38], [3.48, 9.53, 48.77], [5.43, 1.66, 48.77], [3.35, 1.19, 48.65], [5.56, 3.82, 48.65], [2.47, 1.71, 47.01], [0.63, 9.59, 47.01], [2.35, 3.58, 47.06], [0.74, 0.96, 47.06], [3.44, 9.55, 45.39], [5.46, 1.7, 45.39], [3.35, 1.21, 45.39], [5.56, 3.87, 45.39], [2.48, 1.7, 43.74], [0.62, 9.6, 43.74], [2.33, 3.56, 43.74], [0.75, 0.96, 43.74], [3.44, 9.55, 42.09], [5.46, 1.7, 42.09], [3.35, 1.21, 42.09], [5.56, 3.87, 42.09], [2.48, 1.7, 40.44], [0.62, 9.6, 40.44], [2.33, 3.56, 40.44], [0.75, 0.96, 40.44], [3.44, 9.55, 38.78], [5.46, 1.7, 38.79], [3.35, 1.21, 38.79], [5.56, 3.87, 38.78], [2.48, 1.7, 37.13], [0.62, 9.6, 37.13], [2.33, 3.56, 37.13], [0.75, 0.96, 37.13], [3.42, 9.55, 35.41], [5.45, 1.7, 35.46], [3.33, 1.23, 35.45], [5.56, 3.87, 35.48], [2.41, 1.75, 33.83], [0.6, 9.54, 33.99], [2.32, 3.62, 33.85], [0.76, 0.89, 33.86], [2.98, 9.0, 31.71], [5.31, 0.75, 32.11], [3.23, 1.55, 32.12], [5.61, 3.65, 32.2]], "largest_force_eV_per_A": 0.078}, "notes_on_the_results": {"warnings": ["Alone, the slab of MgMoN₂ has states deep in its gap, as a face that isn't fully reconstructed does. Its bare levels, the dipole and the work may therefore be far from a real surface's, and so may the line-up where the crystals hardly bond.", "The joined cell has next to no gap in r²SCAN, so the offsets depend on how the states there are filled."]}, "run_times": ["structure search with the learned potential PET-MAD and D3 (240 atoms): 308 s on 16 vCPUs (AMD EPYC).", "r²SCAN+rVV10 potentials and edges of a bulk crystal in our DFT code, 2 runs (8 atoms): 4 to 5 s each on 16 vCPUs (AMD EPYC).", "HSE06 band edges of a bulk crystal in our DFT code, 2 runs (8 atoms): 5 to 9 s each on 16 vCPUs (AMD EPYC).", "r²SCAN+rVV10 relaxation of a slab in our DFT code, 5 runs (96 to 240 atoms): 59 to 1,781 s each on 16 vCPUs (AMD EPYC, Intel Xeon).", "r²SCAN+rVV10 single point of a slab in our DFT code, 5 runs (96 to 240 atoms): 31 to 265 s each on 16 vCPUs (Intel Xeon)."]}